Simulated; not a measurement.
{"material": "Cmcm CrB(010) on R-3m KErS₂(10-14)", "family": "metals on semiconductors and insulators", "design": {"substrate": "KErS2", "film": "CrB", "fit": 1}, "method": "One abrupt interface between two stoichiometric slabs in vacuum, at 0 K, with the film strained to the substrate. Indices are on the axes of each space group's standard setting. Each crystal was relaxed beforehand in r²SCAN+rVV10 in VASP. The learned potential PET-MAD ranked its faces and endings, and with D3 chose the arrangement, and but for magnetic metals and some other magnets set the film's thinning and inner displacements and each slab's far face, which DFT holds as they are. r²SCAN+rVV10 in our DFT code (PAW, 480 eV, dipole correction) relaxed up to 6 Å on each side of the interface, and the same atoms of each slab alone, for up to three pairs of endings. The values are those of the pair with the highest work of separation less the cost of its two cuts, which is the potential's less what the bare slabs gain in DFT. Band edges are those of the unstrained bulk crystals in HSE06, plus any spin–orbit shift from r²SCAN in VASP, lined up by the atoms' potentials in each slab's middle, and followed to the interface along any field there.", "check_against_measurements": {"summary": "The barriers were compared with published measurements on 249 pairs, whatever face was measured and with a pair's two barriers related by its measured gap, and were 0.45 eV off for electrons and 0.53 for holes (root mean square), with the largest misses on wide gaps. Their differences between two substrates under one metal beat predicting none, though for electrons only narrowly without the gaps of over 5 eV, but those between two metals on one substrate didn't: they were 0.44 eV off against 0.38, though 70% of those measured at 0.2 eV or more had the right sign. The works were compared with those of 62 pairs, mostly from liquid drops on ceramics or glass and then raised by 28% (the median by which the solid metals' calculated surface energies exceed their liquids' measured surface tensions), and were 0.76 J/m² too high on average, most of all on nitrides, SiC and diamond, and their differences were worse than predicting none (1.04 against 0.54 J/m²). The dipole is unchecked. Where two metals' barriers were calculated to differ by 0.65 eV or more, the measured difference was typically a third of that, so a ranking of metals is the calculation's, and may not hold in real contacts. The 25 electron barriers that were calculated at 0.6 eV or less, with 1.5 eV or more for holes, were 0.5 eV too low on average. About a fifth of the library was added after this comparison: most of its magnets, ordered alloys and semimetals, every crystal of over 24 atoms, and those with Pr, Nd or a noble gas. Eleven electron barriers with those metals, seven of them Cr's, were then 0.77 eV off, or 0.43 without Cr on BN, which was 2.2 eV too low. Three more were stopped unfinished.", "properties": {"electron barrier": {"bar": "missed, with an error in a change of substrate of 0.63 eV, against a bar of 0.40 and 1.31 for predicting no change", "least_change_taken_as_resolved": "0.65 eV"}, "hole barrier": {"bar": "missed, with an error in a change of substrate of 0.80 eV, against a bar of 0.40 and 1.71 for predicting no change", "least_change_taken_as_resolved": "0.8 eV"}}, "failed": {"a barrier's change between two metals on one substrate": "an error of 0.44 eV, against a bar of 0.40 and 0.38 for predicting no change", "work of separation": "an error in a change of 1.04 J/m², against a bar of 0.45 and 0.54 for predicting no change"}}, "known_limit": "Against measurements of liquid metals on crystals with a gap, this method's works of separation did worse than predicting no change. They are those of ideal, clean faces, and can be many times the measured ones, above all on diamond, SiC and nitrides. Where our DFT code holds a lanthanide's 4f shell in the core, it uses pslibrary's PAW files with an added f projector. That projector was set by agreement with VASP, so a repeat in VASP isn't wholly independent.", "warnings": ["The 4f electrons of Er are held in the core, as for a trivalent atom, by pslibrary's PAW files with an added f projector that was set by agreement with VASP.", "Nothing tests how far the two crystals would react in time, or whether this interface could be grown. Other faces, endings or oxygen contents can give very different values."], "substrate": {"formula": "KErS2", "space_group": "R-3m", "lattice_lengths_A": [3.98, 3.98, 21.797], "face": "(10-14)", "cells_in_the_ending": 1, "outer_planes_before_relaxing": "KErS, S at 0.4 Å, KErS at 3.0 Å", "on_the_relaxed_bare_face": "each element's outermost atom lies at a depth of 0.0 Å for K, 0.0 Å for S and 0.4 Å for Er", "hse06_gap_eV": 3.2, "r2scan_rvv10_gap_without_spin_orbit_coupling_eV": 2.67, "spin_orbit_coupling_included": true, "bare_ionisation_energy_eV": 5.35, "bare_electron_affinity_eV": 2.15}, "film": {"formula": "CrB", "space_group": "Cmcm", "lattice_lengths_A": [2.905, 7.79, 2.899], "face": "(010)", "cells_in_the_ending": 1, "outer_planes_before_relaxing": "Cr, B at 0.6 Å, B at 1.6 Å, Cr at 2.3 Å", "on_the_relaxed_bare_face": "each element's outermost atom lies at a depth of 0.0 Å for Cr and 0.4 Å for B", "note": "The lattice lengths are the unstrained crystal's, and the bare levels the strained film's.", "bare_work_function_eV": 4.21}, "fit": "12 cells of CrB(010) on 3 of KErS₂(10-14), with [001] along [20-2-1], in 102.6 Å² and 228 atoms; the film is strained by +2.8% and −1.1% in the plane and −0.4% along its normal", "values": {"electron_barrier_eV": 0.96, "hole_barrier_eV": 2.24, "work_of_separation_J_per_m2": 1.56, "shortest_distance_across_A": 2.38, "interface_dipole_eV": 1.1}, "standard_errors": {}, "definitions": {"electron_barrier_eV": "The substrate's conduction edge less the Fermi level.", "hole_barrier_eV": "The Fermi level less the substrate's valence edge.", "work_of_separation_J_per_m2": "The energy to part the interface into two relaxed slabs, with the film still strained.", "shortest_distance_across_A": "The shortest distance between an atom of the substrate and one of the film.", "interface_dipole_eV": "How far joining raises the film's levels against the substrate's, from where a common vacuum level puts them."}, "search": ["the learned potential PET-MAD, with D3's dispersion, relaxed 32 placings of 2 pairs of endings, and has a work of separation of 1.66 J/m² for this one", "KErS₂ ends, before relaxing and in one cell of its face, in KErS, S at 0.4 Å, KErS at 3.0 Å", "CrB ends, before relaxing and in one cell of its face, in Cr, B at 0.6 Å, B at 1.6 Å, Cr at 2.3 Å", "the potential has no spin, and was given Y in place of Er"], "other_endings": ["in the same DFT with CrB ending in B, Cr at 0.6 Å, Cr at 2.3 Å, B at 2.9 Å, which ranks 0.65 J/m² behind: electron barrier 1.14 eV, hole barrier 2.06 eV, dipole +1.71 eV and work of separation 0.84 J/m², with a bare work function of 5.00 eV for CrB and B–S nearest across (its joined cell's furthest atom, of S, moved 0.80 Å)"], "bonding": "shortest distance across 2.38 Å (Cr–S, the film's atom first); contacts within 1.17 times their covalent radii and 0.7 Å of both atoms' shortest: Cr–S 7.8 per nm² at 2.38–2.60 Å, B–Er 2.9 per nm² at 2.74–2.79 Å, Cr–Er 5.8 per nm² at 2.81–3.05 Å, Cr–K 3.9 per nm² at 2.85–3.16 Å, B–K 2.9 per nm² at 3.15–3.26 Å", "structure": {"cell_A": [[0.0, 8.597, 0.0], [-11.939, 0.0, 0.0], [0.0, 0.0, 43.2]], "symbols": "S K Er S S K Er S S K Er S S K Er S S K Er S S K Er S S K Er S S K Er S S K Er S S K Er S S K Er S S K Er S S K Er S S K Er S S K Er S S K Er S S K Er S S K Er S S K Er S S K Er S S K Er S Cr B B Cr Cr B B Cr Cr B B Cr Cr B B Cr Cr B B Cr Cr B B Cr Cr B B Cr Cr B B Cr Cr B B Cr Cr B B Cr Cr B B Cr Cr B B Cr Cr B B Cr Cr B B Cr Cr B B Cr Cr B B Cr Cr B B Cr Cr B B Cr Cr B B Cr Cr B B Cr Cr B B Cr Cr B B Cr Cr B B Cr Cr B B Cr Cr B B Cr Cr B B Cr Cr B B Cr Cr B B Cr Cr B B Cr Cr B B Cr Cr B B Cr Cr B B Cr Cr B B Cr Cr B B Cr Cr B B Cr Cr B B Cr", "substrate_atoms": 84, "positions_from_the_learned_potential_A": [[-5.97, 8.5, 6.6], [-7.95, 6.03, 6.6], [-7.96, 1.64, 6.99], [-5.97, 3.56, 6.96], [-7.96, 1.76, 9.64], [-5.97, 7.91, 9.71], [-5.97, 3.68, 9.71], [-7.96, 5.53, 9.89], [-5.97, 3.67, 12.49], [-7.96, 1.23, 12.68], [-7.96, 5.53, 12.68], [-5.97, 7.38, 12.86], [-7.96, 5.51, 15.4], [-5.97, 3.07, 15.59], [-5.97, 7.37, 15.59], [-7.96, 0.63, 15.78], [-5.97, 7.36, 18.32], [-7.96, 4.91, 18.5], [-7.96, 0.61, 18.5], [-5.97, 2.47, 18.69], [-7.96, 0.58, 21.2], [-5.97, 6.72, 21.45], [-5.99, 2.46, 21.44], [-7.96, 4.34, 21.59], [-6.07, 2.29, 24.19], [-7.96, 8.57, 24.07], [-7.96, 4.21, 24.41], [-6.11, 6.22, 24.71], [-1.99, 8.5, 6.6], [-3.97, 6.03, 6.6], [-3.98, 1.64, 6.99], [-1.99, 3.56, 6.96], [-3.98, 1.76, 9.64], [-1.99, 7.91, 9.71], [-1.99, 3.68, 9.71], [-3.98, 5.53, 9.89], [-1.99, 3.67, 12.49], [-3.98, 1.23, 12.68], [-3.98, 5.53, 12.68], [-1.99, 7.38, 12.86], [-3.98, 5.51, 15.4], [-1.99, 3.07, 15.59], [-1.99, 7.37, 15.59], [-3.98, 0.63, 15.78], [-1.99, 7.36, 18.32], [-3.98, 4.91, 18.5], [-3.98, 0.61, 18.5], [-1.99, 2.47, 18.69], [-3.96, 0.59, 21.26], [-1.99, 6.73, 21.44], [-1.99, 2.46, 21.46], [-3.96, 4.32, 21.74], [-1.99, 2.38, 24.69], [-4.06, 8.6, 24.16], [-4.21, 4.17, 24.54], [-1.98, 6.25, 25.29], [-9.95, 8.5, 6.6], [-11.93, 6.03, 6.6], [-11.94, 1.64, 6.99], [-9.95, 3.56, 6.96], [-11.94, 1.76, 9.64], [-9.95, 7.91, 9.71], [-9.95, 3.68, 9.71], [-0.0, 5.53, 9.89], [-9.95, 3.67, 12.49], [-11.94, 1.23, 12.68], [-11.94, 5.53, 12.68], [-9.95, 7.38, 12.86], [-11.94, 5.51, 15.4], [-9.95, 3.07, 15.59], [-9.95, 7.37, 15.59], [-11.94, 0.63, 15.78], [-9.95, 7.36, 18.32], [-11.94, 4.91, 18.5], [-11.94, 0.61, 18.5], [-9.95, 2.47, 18.69], [-0.02, 0.59, 21.26], [-9.94, 6.72, 21.44], [-9.93, 2.46, 21.44], [-0.02, 4.32, 21.74], [-9.84, 2.29, 24.19], [-11.84, 8.59, 24.16], [-11.7, 4.17, 24.54], [-9.8, 6.22, 24.7], [-6.46, 6.48, 36.6], [-7.95, 5.05, 36.19], [-7.96, 6.48, 35.1], [-9.45, 5.05, 34.47], [-7.95, 6.48, 32.86], [-9.45, 5.05, 32.25], [-9.45, 6.48, 31.23], [-7.95, 5.04, 30.6], [-6.47, 6.49, 29.01], [-7.95, 5.02, 28.31], [-7.95, 6.47, 27.35], [-9.51, 5.13, 26.8], [-3.48, 6.48, 36.6], [-4.97, 5.05, 36.19], [-4.97, 6.48, 35.1], [-6.46, 5.05, 34.47], [-4.97, 6.48, 32.86], [-6.46, 5.05, 32.25], [-6.46, 6.48, 31.23], [-4.99, 5.04, 30.63], [-3.56, 6.49, 29.11], [-4.97, 5.02, 28.39], [-4.91, 6.47, 27.42], [-6.4, 5.13, 26.8], [-0.49, 6.48, 36.6], [-1.98, 5.05, 36.19], [-1.99, 6.48, 35.1], [-3.48, 5.05, 34.47], [-1.98, 6.48, 32.86], [-3.48, 5.05, 32.25], [-3.48, 6.48, 31.23], [-1.98, 5.04, 30.69], [-0.42, 6.49, 29.11], [-1.98, 5.02, 28.59], [-1.98, 6.49, 27.74], [-3.34, 5.16, 26.98], [-9.45, 6.48, 36.6], [-10.94, 5.05, 36.19], [-10.94, 6.48, 35.1], [-0.49, 5.05, 34.47], [-10.94, 6.48, 32.86], [-0.49, 5.05, 32.25], [-0.49, 6.48, 31.23], [-10.92, 5.04, 30.63], [-9.44, 6.49, 29.01], [-10.94, 5.02, 28.39], [-11.0, 6.47, 27.42], [-0.62, 5.16, 26.98], [-6.46, 0.75, 36.6], [-7.95, 7.91, 36.19], [-7.96, 0.75, 35.1], [-9.45, 7.91, 34.47], [-7.95, 0.75, 32.86], [-9.45, 7.91, 32.25], [-9.45, 0.75, 31.23], [-7.95, 7.92, 30.59], [-6.47, 0.77, 28.9], [-7.95, 7.93, 28.28], [-7.95, 0.71, 27.14], [-9.51, 7.78, 26.77], [-3.48, 0.75, 36.6], [-4.97, 7.91, 36.19], [-4.97, 0.75, 35.1], [-6.46, 7.91, 34.47], [-4.97, 0.75, 32.86], [-6.46, 7.91, 32.25], [-6.46, 0.75, 31.23], [-4.99, 7.92, 30.62], [-3.52, 0.77, 29.0], [-4.98, 7.94, 28.35], [-4.91, 0.71, 27.2], [-6.4, 7.78, 26.77], [-0.49, 0.75, 36.6], [-1.98, 7.91, 36.19], [-1.99, 0.75, 35.1], [-3.48, 7.91, 34.47], [-1.98, 0.75, 32.86], [-3.48, 7.91, 32.25], [-3.48, 0.75, 31.23], [-1.98, 7.92, 30.68], [-0.45, 0.77, 29.0], [-1.98, 7.95, 28.56], [-1.98, 0.71, 27.41], [-3.35, 7.79, 26.94], [-9.45, 0.75, 36.6], [-10.94, 7.91, 36.19], [-10.94, 0.75, 35.1], [-0.49, 7.91, 34.47], [-10.94, 0.75, 32.86], [-0.49, 7.91, 32.25], [-0.49, 0.75, 31.23], [-10.92, 7.92, 30.62], [-9.44, 0.77, 28.9], [-10.93, 7.94, 28.35], [-11.0, 0.71, 27.2], [-0.62, 7.79, 26.94], [-6.46, 3.61, 36.6], [-7.95, 2.18, 36.19], [-7.96, 3.61, 35.1], [-9.45, 2.18, 34.47], [-7.95, 3.61, 32.86], [-9.45, 2.18, 32.25], [-9.45, 3.61, 31.23], [-7.95, 2.18, 30.57], [-6.47, 3.59, 28.92], [-7.95, 2.18, 28.16], [-7.95, 3.64, 27.14], [-9.51, 2.2, 26.63], [-3.48, 3.61, 36.6], [-4.97, 2.18, 36.19], [-4.97, 3.61, 35.1], [-6.46, 2.18, 34.47], [-4.97, 3.61, 32.86], [-6.46, 2.18, 32.25], [-6.46, 3.61, 31.23], [-4.98, 2.18, 30.6], [-3.52, 3.58, 29.02], [-4.96, 2.18, 28.23], [-4.89, 3.65, 27.21], [-6.4, 2.2, 26.63], [-0.49, 3.61, 36.6], [-1.98, 2.18, 36.19], [-1.99, 3.61, 35.1], [-3.48, 2.18, 34.47], [-1.98, 3.61, 32.86], [-3.48, 2.18, 32.25], [-3.48, 3.61, 31.23], [-1.98, 2.18, 30.64], [-0.45, 3.58, 29.02], [-1.98, 2.17, 28.43], [-1.98, 3.64, 27.47], [-3.35, 2.2, 26.79], [-9.45, 3.61, 36.6], [-10.94, 2.18, 36.19], [-10.94, 3.61, 35.1], [-0.49, 2.18, 34.47], [-10.94, 3.61, 32.86], [-0.49, 2.18, 32.25], [-0.49, 3.61, 31.23], [-10.92, 2.18, 30.6], [-9.44, 3.59, 28.92], [-10.95, 2.18, 28.23], [-11.02, 3.65, 27.22], [-0.62, 2.2, 26.79]], "relaxed_positions_A": [[-5.97, 8.5, 6.6], [-7.95, 6.03, 6.6], [-7.96, 1.64, 6.99], [-5.97, 3.56, 6.96], [-7.96, 1.76, 9.64], [-5.97, 7.91, 9.71], [-5.97, 3.68, 9.71], [-7.96, 5.53, 9.89], [-5.97, 3.67, 12.49], [-7.96, 1.23, 12.68], [-7.96, 5.53, 12.68], [-5.97, 7.38, 12.86], [-7.96, 5.51, 15.4], [-5.97, 3.07, 15.59], [-5.97, 7.37, 15.59], [-7.96, 0.63, 15.78], [-5.97, 7.36, 18.32], [-7.96, 4.91, 18.5], [-7.96, 0.61, 18.5], [-5.97, 2.47, 18.69], [-7.96, 0.58, 21.15], [-5.98, 6.72, 21.4], [-5.99, 2.46, 21.39], [-7.96, 4.3, 21.53], [-6.08, 2.32, 24.08], [-7.96, 8.61, 24.02], [-7.96, 4.22, 24.3], [-6.11, 6.2, 24.49], [-1.99, 8.5, 6.6], [-3.97, 6.03, 6.6], [-3.98, 1.64, 6.99], [-1.99, 3.56, 6.96], [-3.98, 1.76, 9.64], [-1.99, 7.91, 9.71], [-1.99, 3.68, 9.71], [-3.98, 5.53, 9.89], [-1.99, 3.67, 12.49], [-3.98, 1.23, 12.68], [-3.98, 5.53, 12.68], [-1.99, 7.38, 12.86], [-3.98, 5.51, 15.4], [-1.99, 3.07, 15.59], [-1.99, 7.37, 15.59], [-3.98, 0.63, 15.78], [-1.99, 7.36, 18.32], [-3.98, 4.91, 18.5], [-3.98, 0.61, 18.5], [-1.99, 2.47, 18.69], [-3.97, 0.59, 21.21], [-1.99, 6.7, 21.49], [-1.99, 2.45, 21.44], [-3.97, 4.27, 21.64], [-1.99, 2.38, 24.49], [-4.03, 8.58, 24.13], [-4.23, 4.19, 24.38], [-1.99, 5.88, 24.81], [-9.95, 8.5, 6.6], [-11.93, 6.03, 6.6], [-11.94, 1.64, 6.99], [-9.95, 3.56, 6.96], [-11.94, 1.76, 9.64], [-9.95, 7.91, 9.71], [-9.95, 3.68, 9.71], [-0.0, 5.53, 9.89], [-9.95, 3.67, 12.49], [-11.94, 1.23, 12.68], [-11.94, 5.53, 12.68], [-9.95, 7.38, 12.86], [-11.94, 5.51, 15.4], [-9.95, 3.07, 15.59], [-9.95, 7.37, 15.59], [-11.94, 0.63, 15.78], [-9.95, 7.36, 18.32], [-11.94, 4.91, 18.5], [-11.94, 0.61, 18.5], [-9.95, 2.47, 18.69], [-0.01, 0.59, 21.21], [-9.94, 6.72, 21.41], [-9.93, 2.46, 21.39], [-0.01, 4.27, 21.64], [-9.84, 2.32, 24.08], [-11.89, 8.58, 24.13], [-11.68, 4.19, 24.38], [-9.81, 6.2, 24.49], [-6.47, 6.69, 36.48], [-7.96, 5.26, 36.07], [-7.96, 6.69, 34.98], [-9.45, 5.26, 34.35], [-7.96, 6.69, 32.73], [-9.45, 5.26, 32.13], [-9.45, 6.69, 31.11], [-7.96, 5.24, 30.47], [-6.48, 6.67, 28.88], [-7.96, 5.23, 28.17], [-7.96, 6.68, 27.21], [-9.52, 5.32, 26.68], [-3.48, 6.69, 36.48], [-4.97, 5.26, 36.07], [-4.97, 6.69, 34.98], [-6.47, 5.26, 34.35], [-4.97, 6.69, 32.73], [-6.47, 5.26, 32.13], [-6.47, 6.69, 31.11], [-4.99, 5.25, 30.49], [-3.52, 6.69, 28.95], [-4.96, 5.23, 28.23], [-4.92, 6.69, 27.26], [-6.4, 5.32, 26.68], [-0.5, 6.69, 36.48], [-1.99, 5.26, 36.07], [-1.99, 6.69, 34.98], [-3.48, 5.26, 34.35], [-1.99, 6.69, 32.73], [-3.48, 5.26, 32.13], [-3.48, 6.69, 31.11], [-1.99, 5.25, 30.52], [-0.46, 6.69, 28.95], [-1.99, 5.25, 28.36], [-1.99, 6.72, 27.41], [-3.37, 5.33, 26.8], [-9.45, 6.69, 36.48], [-10.94, 5.26, 36.07], [-10.94, 6.69, 34.98], [-0.5, 5.26, 34.35], [-10.94, 6.69, 32.73], [-0.5, 5.26, 32.13], [-0.5, 6.69, 31.11], [-10.93, 5.25, 30.49], [-9.44, 6.67, 28.88], [-10.95, 5.23, 28.23], [-11.0, 6.69, 27.26], [-0.61, 5.33, 26.8], [-6.47, 0.96, 36.48], [-7.96, 8.12, 36.07], [-7.96, 0.96, 34.98], [-9.45, 8.12, 34.35], [-7.96, 0.96, 32.73], [-9.45, 8.12, 32.13], [-9.45, 0.96, 31.11], [-7.96, 8.13, 30.47], [-6.48, 0.99, 28.83], [-7.96, 8.14, 28.19], [-7.96, 0.93, 27.04], [-9.49, 8.03, 26.72], [-3.48, 0.96, 36.48], [-4.97, 8.12, 36.07], [-4.97, 0.96, 34.98], [-6.47, 8.12, 34.35], [-4.97, 0.96, 32.73], [-6.47, 8.12, 32.13], [-6.47, 0.96, 31.11], [-4.99, 8.13, 30.49], [-3.52, 0.99, 28.9], [-4.99, 8.14, 28.25], [-4.95, 0.95, 27.1], [-6.42, 8.03, 26.72], [-0.5, 0.96, 36.48], [-1.99, 8.12, 36.07], [-1.99, 0.96, 34.98], [-3.48, 8.12, 34.35], [-1.99, 0.96, 32.73], [-3.48, 8.12, 32.13], [-3.48, 0.96, 31.11], [-1.99, 8.13, 30.53], [-0.46, 0.99, 28.9], [-1.99, 8.16, 28.37], [-1.99, 0.94, 27.24], [-3.44, 8.09, 26.87], [-9.45, 0.96, 36.48], [-10.94, 8.12, 36.07], [-10.94, 0.96, 34.98], [-0.5, 8.12, 34.35], [-10.94, 0.96, 32.73], [-0.5, 8.12, 32.13], [-0.5, 0.96, 31.11], [-10.93, 8.13, 30.49], [-9.44, 0.99, 28.83], [-10.92, 8.14, 28.25], [-10.97, 0.95, 27.1], [-0.54, 8.09, 26.87], [-6.47, 3.82, 36.48], [-7.96, 2.39, 36.07], [-7.96, 3.82, 34.98], [-9.45, 2.39, 34.35], [-7.96, 3.82, 32.73], [-9.45, 2.39, 32.13], [-9.45, 3.82, 31.11], [-7.96, 2.39, 30.44], [-6.47, 3.8, 28.82], [-7.96, 2.39, 28.05], [-7.96, 3.84, 27.01], [-9.51, 2.39, 26.54], [-3.48, 3.82, 36.48], [-4.97, 2.39, 36.07], [-4.97, 3.82, 34.98], [-6.47, 2.39, 34.35], [-4.97, 3.82, 32.73], [-6.47, 2.39, 32.13], [-6.47, 3.82, 31.11], [-4.99, 2.39, 30.47], [-3.51, 3.8, 28.89], [-4.98, 2.4, 28.12], [-4.91, 3.85, 27.07], [-6.41, 2.39, 26.54], [-0.5, 3.82, 36.48], [-1.99, 2.39, 36.07], [-1.99, 3.82, 34.98], [-3.48, 2.39, 34.35], [-1.99, 3.82, 32.73], [-3.48, 2.39, 32.13], [-3.48, 3.82, 31.11], [-1.99, 2.39, 30.5], [-0.47, 3.8, 28.89], [-1.99, 2.38, 28.27], [-1.99, 3.84, 27.3], [-3.38, 2.38, 26.69], [-9.45, 3.82, 36.48], [-10.94, 2.39, 36.07], [-10.94, 3.82, 34.98], [-0.5, 2.39, 34.35], [-10.94, 3.82, 32.73], [-0.5, 2.39, 32.13], [-0.5, 3.82, 31.11], [-10.93, 2.39, 30.47], [-9.45, 3.8, 28.82], [-10.94, 2.4, 28.12], [-11.01, 3.85, 27.07], [-0.6, 2.38, 26.69]], "largest_force_eV_per_A": 0.072}, "run_times": ["structure search with the learned potential PET-MAD and D3 (228 atoms): 471 s on 16 vCPUs (AMD EPYC).", "r²SCAN+rVV10 potentials and edges of a bulk crystal in our DFT code (4 atoms): 4 s on 16 vCPUs (AMD EPYC).", "HSE06 band edges of a bulk crystal in our DFT code (4 atoms): 20 s on 16 vCPUs (AMD EPYC).", "r²SCAN+rVV10 relaxation of a slab in our DFT code, 5 runs (84 to 228 atoms): 117 to 1,125 s each on 16 vCPUs (AMD EPYC, Intel Xeon).", "r²SCAN+rVV10 single point of a slab in our DFT code, 2 runs (228 atoms): 310 to 317 s each on 60 vCPUs (Intel Xeon).", "r²SCAN+rVV10 single point of a slab in our DFT code, 3 runs (84 to 144 atoms): 128 to 176 s each on 16 vCPUs (AMD EPYC)."]}